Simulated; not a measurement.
{"formula": "CaPt4P6", "space_group": "C2/c", "property": "Bader charges", "method": {"name": "r²SCAN, with Bader's analysis of the density", "program": "our DFT code", "known_error": "In our tests on over 100 crystals, our DFT code's and VASP's mean charges of an element differed by 0.01 e in the median, and by about 0.3 e at most, in perchlorates, where our DFT code's match a calculation with all the electrons."}, "notes": ["Sites are numbered by element in the order of the structure's list, and are given only where an element's atoms differ by 0.05 e or more.", "A Bader charge is not an oxidation state: in a salt it's usually smaller, and in an alloy it also counts how the atoms share the space.", "Our own script averages the atoms' charges, and gives any maximum of the density on a bond between two like atoms of a non-metal or metalloid to those atoms.", "The values leave out spin–orbit coupling."], "caution": "The crystal's structure or ground state is in some doubt; see the notes after the results.", "values": {"mean_charges_e": {"Ca": 1.47, "Pt": -0.4, "P": 0.02}, "charges_of_unlike_sites_e": {"Pt1": -0.47, "Pt2": -0.18, "Pt3": -0.48}, "mean_basin_volumes_Å3": {"Ca": 12.9, "Pt": 20.6, "P": 15.4}}, "structure": {"cell": {"a": 8.194, "b": 7.996, "c": 11.469, "beta": 90.79}, "sites": [["Ca", "4e", 0, 0.0905, 0.25], ["Pt", "4a", 0, 0, 0], ["Pt", "4b", 0, 0.5, 0], ["Pt", "8f", 0.218, 0.2113, 0.7502], ["P", "8f", 0.1103, 0.4816, 0.6948], ["P", "8f", 0.1374, 0.2465, 0.9483], ["P", "8f", 0.2482, 0.3638, 0.4461]], "relaxed_in": "r²SCAN", "starting_structure": "a guess, made by putting other elements into another crystal's structure, and relaxing or resizing it with learned potentials"}, "ground_state": {"method": "r²SCAN", "program": "our DFT code", "energy_above_hull_meV_per_atom": 0, "magnetic_order": "none"}, "notes_on_the_results": {"notes": ["The remaining notes are on the crystal's structure and ground state.", "In r²SCAN, a gap as narrow as this crystal's is often half the real one, or less."]}, "run_times": {"this_property": ["Our DFT code, r²SCAN single point with Bader charges (22 atoms, 100 k-points): 20 s on 16 vCPUs (AMD EPYC)."]}}